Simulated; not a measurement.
{"formula": "Y4Rh9Ga5", "space_group": "R-3m", "property": "orbital make-up of the electronic states", "method": {"name": "r²SCAN, with Löwdin's projections of the states", "program": "our DFT code", "known_error": "In our tests on 61 crystals, our DFT code and VASP agreed within 0.05 eV on a centre and 1 point on a share nine times in ten, but another choice of orbitals often changes a share by 10 to 60% of itself, and typically moves a centre by 0.1 eV, or by 0.3 for an early metal's d and 0.7 for a metal's p."}, "notes": ["Our DFT code projects the states on free atoms' orbitals, made orthogonal by Löwdin's method, and our own script averages over energy, so counts and shares are approximate.", "A shell's centre is the mean energy of the middle 80% of its filled states, over all its element's atoms, and its marks are the means around their 10% and 90% points. Its count includes its share of the bonds, so a formally empty shell has one too.", "Energies are from the Fermi level, and states are counted down to −12 eV, or −17 for Y 4d, Ga 4s and Ga 4p. A shell may have gaps between its marks, so its centre is a mean and needn't be a level. Weight in a distant band can pull a mark far out, and the centre too.", "Densities of states are of both spins, and are converged to about 5%, except beside narrow peaks and in dips. Those at the Fermi level are averaged over about 0.1 eV, so beside a steep edge they take in its tail.", "The rest of the states lies in shells that aren't named, such as most elements' outer s, or in no orbital, as between the atoms. Most metals' empty p shells aren't projected on, so their neighbours' counts and shares take in part of that weight.", "The d shell of Y is wide enough to take in part of the neighbours' states, so its weight in the filled states and at the Fermi level can be too high."], "structure": {"cell": {"a": 5.531, "c": 34.754}, "sites": [["Y", "6c", 0, 0, 0.3528], ["Y", "6c", 0, 0, 0.4512], ["Rh", "9d", 0.5, 0, 0.5], ["Rh", "18h", 0.1642, 0.8358, 0.7226], ["Ga", "3a", 0, 0, 0], ["Ga", "6c", 0, 0, 0.1109], ["Ga", "6c", 0, 0, 0.2219]], "relaxed_in": "r²SCAN", "starting_structure": "a guess, made by putting other elements into another crystal's structure, and relaxing or resizing it with learned potentials"}, "values": {"filled_shells": {"Y 4d": {"electrons_per_atom": 1.9, "centre_eV": -2.36, "lower_mark_eV": -5.4, "upper_mark_eV": -0.4}, "Rh 4d": {"electrons_per_atom": 8.4, "centre_eV": -2.4, "lower_mark_eV": -4.3, "upper_mark_eV": -0.8}, "Ga 4s": {"electrons_per_atom": 1.1, "centre_eV": -7.08, "lower_mark_eV": -8.7, "upper_mark_eV": -2.6}, "Ga 4p": {"electrons_per_atom": 2.1, "centre_eV": -3.34, "lower_mark_eV": -5.8, "upper_mark_eV": -0.8}}, "states_at_the_fermi_level_per_eV_per_atom": 0.47, "mean_states_per_eV_per_atom_in_ranges_from_the_fermi_level": {"−1.5 to 0 eV": 1.0, "−0.3 to 0 eV": 0.53, "0 to 0.3 eV": 0.47, "0 to 1.5 eV": 0.46}, "shares_at_the_fermi_level_percent": {"Rh 4d": 45, "Y 4d": 24, "Ga 4p": 18, "Ga 4s": 2, "the rest": 11}, "states_at_the_fermi_level_per_eV_per_atom_of_its_element": {"Y 4d": 0.52, "Rh 4d": 0.42, "Ga 4s": 0.031, "Ga 4p": 0.31}}, "ground_state": {"method": "r²SCAN", "program": "our DFT code", "energy_above_hull_meV_per_atom": 0, "magnetic_order": "none"}, "notes_on_the_results": {"notes": ["Within 1.5 eV of the Fermi level the density of states, per eV and atom and averaged over about 0.1 eV, is highest (1.54) at −1.15 eV. Within 1.5 eV of the Fermi level it is lowest (0.27) at +0.95 eV."]}, "run_times": {"this_property": ["Our DFT code, r²SCAN single point with density of states (18 atoms, 8×8×8 k-mesh, 14×14×14 k-mesh for the density of states): 79 s on 16 vCPUs (AMD EPYC)."]}}